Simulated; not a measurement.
{"reaction": "SiH(CH3)3 + GeH2 → CH3GeH2SiH(CH3)CH3", "what": "Insertion in the gas: GeH2 inserts into the Si–CH3 bond.", "about": "One reaction of two uncharged molecules in the gas. The first is a precursor for atomic layer or chemical vapour deposition, a fragment of one or the product of its earlier exchanges, and the other a co-reactant, etchant, by-product or radical that it may meet. Such reactions run where doses overlap, and are only analogues of those on a surface. The reaction was listed by rule, so the same pair may react faster in another way, and its molecules may never have been made. Each is taken as a monomer, though some, such as BH3 and many of Al's, dimerise. Formulas show which atoms are joined, and no multiple bonds.", "method": {"program": "PySCF 2.15.1, in Gaussian basis sets with density fitting. Elements beyond Kr have scalar-relativistic core potentials, and lighter ones no relativity.", "search": "The learned potential OrbMol-v2 searched each molecule's shapes, conformers and spins. It sought the path from random guesses with the bonds half made, and by drawing the free molecules together, and followed each saddle down on both sides. Isomers of one complex are taken to interconvert freely.", "structures": "The lowest few forms of each molecule and the lowest path's saddles were relaxed in ωB97X-D3(BJ), in def2-TZVP with def2-SVP on C and H. So were that path's intermediates, and the reactants' complex and the deepest one where the potential binds them by over 34 kJ/mol, in one whole spin. That functional also gave the harmonic vibrations (by finite differences), the dipoles, the Mayer bond orders and the Hirshfeld charges, whose free atoms are spherical, spin-restricted Hartree–Fock ones.", "energies": "Single points on those structures in def2-TZVPD, with no counterpoise correction. ωB97M-V is the main method, and each molecule has the spin that is lowest in it. Open shells are unrestricted, and so is a singlet saddle, pair's complex or molecule with a partly filled d shell, where ωB97X-D3(BJ) finds that lower. Those states were tested for stability only in that functional, from which the others start. The d⁰ molecules of Cr, Ru and Os were tested too, unless a doubt says otherwise, but are taken as open shells only where all four functionals prefer that by 8 kJ/mol or more, since exact exchange favours it. Other singlet molecules are restricted and untested. r²SCAN has no exact exchange, and usually puts barriers too low. Spin–orbit coupling is left out, but for the levels of free O, OH and halogen atoms, which are from separate first-order PBE0 runs in our DFT code.", "CCSD(T)": "On restricted Hartree–Fock orbitals with a frozen core, in def2-TZVPP, plus MP2's change on going to def2-QZVPP. It isn't extrapolated to a complete basis. Transition metals' outer s and p shells, and the d shells of Ga to Br and In to I, are correlated in these valence bases with no counterpoise correction, which overbinds their saddles and complexes (by up to 26 kJ/mol, or 39%, in a few tests in MP2).", "thermal_terms": "Ideal gases at 1 bar, of rigid rotors with unscaled harmonic vibrations, each in one conformer. The entropy of modes under about 100 cm⁻¹ is damped by Grimme's formula. All the methods share these terms.", "rates": "Transition-state theory from the free reactants over each saddle, with Eckart's tunnelling. That is in series with their meeting, as hard spheres 5 Å across, and with the products' parting, by detailed balance with such a meeting (or for a single product, with its falling apart at kT/h). They're forward rates, in the limit of high pressure, with any complex in a steady state. An error of 10 kJ/mol changes one eightfold at 300 °C. The shared entropies' error can be tenfold too, and isn't in the spread.", "starts": "The second search also started from like pairs' saddles."}, "known_errors": ["Against measurements on small molecules, ωB97M-V missed three of our five marks. Its reaction enthalpies are off by 7 kJ/mol on average (8%) in 27 cases with no transition metal, which passed, and by 20 (24%) in 14 with one, which missed. Its 16 rates of abstraction are off threefold on average, which passed. Its 12 other rates are off twentyfold, and their changes between like cases by 106%, which missed. The worst are its only two of transition metals: Ti(NMe2)4 with NH3 is ten million times too slow, for no known reason, and Fe(CO)4 with H2, which changes spin, 20,000 times too fast. Its 20 activation energies are off by 7 kJ/mol (42%), which missed. In that order CCSD(T), which lacks that Ti case, is off by 6%, 16%, elevenfold, eightfold and 21%. Four more cases have no calculated rate. Nearly all the rates are of silanes and germanes, and none is of Mo, W, Ru, Rh or Ir, nor of an exchange between centres, a silylation, an addition to an oxo or a transfer of O.", "In 47 random cases with a rate, most of them small, a separate search from other random starts gave one over ten times higher in 1 (2%), by 300,000 times, and over ten times lower in 2.", "DFT refines only the potential's lowest saddle for a stage, unless that fails. "], "molecules": {"SiH(CH3)3": {"spin": "singlet", "reacting_bonds": ["Si–C 1.87 Å, order 1.11"], "charges_e": ["Si +0.36"], "dipole_D": 0.64, "symmetry_number": 3}, "GeH2": {"spin": "singlet", "dipole_D": 0.05, "symmetry_number": 2}, "CH3GeH2SiH(CH3)CH3": {"spin": "singlet", "reacting_bonds": ["Si–Ge 2.37 Å, order 0.95", "Ge–C 1.96 Å, order 1.06"], "charges_e": ["Si +0.26", "Ge +0.20"], "dipole_D": 1.37, "symmetry_number": 1}}, "the_parted_bond_in_the_product": "Si–C 3.55 Å, order 0.00", "reaction_enthalpy_at_298_K_kJ_mol": {"ωB97M-V": -143.9, "PW6B95-D3(BJ)": -150.4, "PBE0-D3(BJ)": -168.4, "r²SCAN-D4": -169.4, "CCSD(T)": -160.2, "range": "25.5 kJ/mol, 16% of their mean size", "signs": "agree"}, "of_which_zero_point_kJ_mol": 13.9, "reaction_entropy_at_298_K_J_mol_K": -142.1, "ωB97M-V_reaction_free_energy_at_1_bar_kJ_mol": {"100 °C": -90.2, "200 °C": -75.2, "300 °C": -60.1, "400 °C": -45.1}, "paths": [{"whole_spin": "singlet", "tries": 130, "path": "The lowest that one search found. A lower one may exist.", "another_search": "Those tries were in two searches, and the other's path is 0.6 powers of ten slower at 300 °C in ωB97M-V.", "stages": [{"saddle_between": "the reactants' complex and the product, by descents on the potential, whose saddle is like this one", "imaginary_mode_cm-1": "348i", "enthalpy_over_the_free_reactants_at_298_K_kJ_mol": {"ωB97M-V": 63.9, "PW6B95-D3(BJ)": 51.5, "PBE0-D3(BJ)": 39.8, "r²SCAN-D4": 34.1, "CCSD(T)": 55.3, "range": "29.8 kJ/mol, 61% of their mean size", "signs": "agree"}, "of_which_zero_point_kJ_mol": 11.9, "entropy_at_298_K_J_mol_K": -161.0, "parting": ["Si–C 2.22 Å, order 0.59"], "forming": ["Si–Ge 2.43 Å, order 0.65", "Ge–C 2.27 Å, order 0.57"], "charge_on_the_first_reactants_atoms_e": 0.05, "structure_Å": "C 0.00 0.00 0.00; H 0.21 0.75 0.77; H -0.55 0.46 -0.83; H 0.97 -0.33 -0.40; Si -1.91 -0.53 0.99; H -2.13 0.95 0.83; C -3.29 -1.28 -0.01; H -4.20 -0.67 0.09; H -3.51 -2.31 0.32; H -3.02 -1.32 -1.07; C -1.96 -0.77 2.85; H -2.20 -1.81 3.11; H -2.70 -0.09 3.30; H -0.98 -0.53 3.29; Ge -0.22 -2.20 0.51; H 1.16 -2.19 1.22; H 0.14 -2.59 -0.96"}], "lowest_complexes_found": [{"what": "the reactants' complex", "enthalpy_over_the_free_reactants_at_298_K_kJ_mol": {"ωB97M-V": -51.5, "PW6B95-D3(BJ)": -58.7, "PBE0-D3(BJ)": -65.9, "r²SCAN-D4": -70.1, "range": "18.6 kJ/mol, 30% of their mean size", "signs": "agree"}, "entropy_at_298_K_J_mol_K": -130.5, "parting": ["Si–C 1.86 Å, order 1.15"], "forming": ["Si–Ge 3.01 Å, order 0.27", "Ge–C 3.68 Å, order 0.00"], "other_bonds_between_the_two": ["H–Ge 1.80 Å, order 0.32"], "charge_on_the_first_reactants_atoms_e": 0.16}]}], "rates": {"°C": [100, 200, 300, 400], "log10_rate_constant_cm3_per_molecule_and_s": {"ωB97M-V": [-23.8, -21.7, -20.4, -19.4], "PW6B95-D3(BJ)": [-22.0, -20.4, -19.3, -18.4], "PBE0-D3(BJ)": [-20.4, -19.1, -18.2, -17.5], "r²SCAN-D4": [-19.6, -18.5, -17.7, -17.1], "CCSD(T)": [-22.6, -20.8, -19.6, -18.7], "range": [4.2, 3.2, 2.7, 2.3]}, "ωB97M-V_log10_chance_per_collision": [-14.3, -12.4, -11.0, -10.1], "ωB97M-V_limited_at_300_°C_by": "a saddle", "ωB97M-V_tunnelling_factor_at_the_highest_saddle": [1.1, 1.0, 1.0, 1.0]}, "doubts": ["A single product has to lose its energy in collisions, so at a reactor's low pressure the rate can be far lower, or the product may fall apart in another way."], "run_times": ["search over shapes, conformers and spins, with the learned potential OrbMol-v2, 3 runs (3 to 17 atoms): 9 to 27 s each on 4 vCPUs (Intel Xeon).", "ωB97X-D3(BJ) relaxations and vibrations, and single points in four functionals, in PySCF, 2 runs (3 to 14 atoms): 19 to 213 s each on 4 vCPUs (AMD EPYC).", "ωB97X-D3(BJ) relaxations and vibrations, and single points in four functionals, in PySCF (17 atoms): 613 s on 8 vCPUs (Intel Xeon).", "search for a reaction's path, with the learned potential OrbMol-v2, 2 runs (17 atoms): 299 to 433 s each on 16 vCPUs (AMD EPYC).", "ωB97X-D3(BJ) saddle search and vibrations, and single points in four functionals, in PySCF, 2 runs (17 atoms): 538 to 1,565 s each on 8 vCPUs (AMD EPYC).", "ωB97X-D3(BJ) relaxation of a complex, its vibrations, and single points in four functionals, in PySCF, 2 runs (17 atoms): 518 to 521 s each on 8 vCPUs (AMD EPYC).", "CCSD(T) in a triple-zeta basis, and MP2 in that and a quadruple-zeta one, in PySCF, 3 runs (17 atoms): 1,128 to 2,242 s each on 16 vCPUs (AMD EPYC, Intel Xeon).", "CCSD(T) in a triple-zeta basis, and MP2 in that and a quadruple-zeta one, in PySCF (14 atoms): 525 s on 8 vCPUs (Intel Xeon).", "CCSD(T) in a triple-zeta basis, and MP2 in that and a quadruple-zeta one, in PySCF (3 atoms): 7 s on 4 vCPUs (AMD EPYC)."]}